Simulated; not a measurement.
{"material": "R-3m NaScO₂(0001) on Fm-3m K₂S(111)", "family": "junctions of semiconductors and insulators", "design": {"substrate": "K2S", "film": "NaScO2", "fit": 1}, "method": "One abrupt interface between two stoichiometric slabs in vacuum, at 0 K, with the film strained to the substrate. Indices are on the axes of each space group's standard setting. Each crystal was relaxed beforehand in r²SCAN+rVV10 in VASP. The learned potential PET-MAD ranked its faces and endings, and with D3 chose the arrangement, and but for magnetic metals and some other magnets set the film's thinning and inner displacements and each slab's far face, which DFT holds as they are. r²SCAN+rVV10 in our DFT code (PAW, 480 eV, dipole correction) relaxed up to 6 Å on each side of the interface, and the same atoms of each slab alone, for up to three pairs of endings. The values are those of the pair with the highest work of separation less the cost of its two cuts, which is the potential's less what the bare slabs gain in DFT. Band edges are those of the unstrained bulk crystals in HSE06, plus any spin–orbit shift from r²SCAN in VASP, lined up by the atoms' potentials in each slab's middle, and followed to the interface along any field there.", "check_against_measurements": {"summary": "The valence offsets were compared with published measurements on 103 pairs, whatever face was measured, and the conduction offsets on 40, many of them derived from measured gaps. They were 0.91 and 0.93 eV off (root mean square). Half of the valence offsets were within 0.38 eV, but 19 missed by over 1 eV, and the worst by 3.9 eV. Sorted afterwards, those with a face that is said to be made neutral by a partly filled plane, or with a warning of a field, did no better than predicting no change, and those with a gap of over 6 eV were about 1.2 eV off. The work and the dipole are unchecked. About a fifth of the library was added after this comparison: most of its magnets, ordered alloys and semimetals, every crystal of over 24 atoms, and those with Pr, Nd or a noble gas.", "properties": {"valence offset": {"bar": "missed, with a mean error in a change of 0.92 eV, against a bar of 0.35 and 1.76 for predicting no change", "least_change_taken_as_resolved": "0.95 eV"}, "conduction offset": {"bar": "missed, with a mean error in a change of 0.70 eV, against a bar of 0.35 and 1.42 for predicting no change", "least_change_taken_as_resolved": "0.95 eV"}}}, "known_limit": "Our DFT code often warns that a k-mesh, which is shifted off Γ, lacks the crystal's symmetry. For 107 bulk crystals with that warning, the HSE06 gaps were within 0.1 eV of VASP's. Its effect on the slabs is untested.", "warnings": ["Nothing tests how far the two crystals would react in time, or whether this interface could be grown. Other faces, endings or oxygen contents can give very different values."], "caution": "Some of these results are doubtful; see the notes after them.", "substrate": {"formula": "K2S", "space_group": "Fm-3m", "lattice_lengths_A": [7.365, 7.365, 7.365], "face": "(111)", "cells_in_the_ending": 1, "outer_planes_before_relaxing": "K, S at 1.1 Å, K at 2.1 Å", "on_the_relaxed_bare_face": "each element's outermost atom lies at a depth of 0.0 Å for K and 1.1 Å for S", "hse06_gap_eV": 3.36, "r2scan_rvv10_gap_without_spin_orbit_coupling_eV": 2.68, "spin_orbit_coupling_included": false, "bare_ionisation_energy_eV": 3.83, "bare_electron_affinity_eV": 0.47}, "film": {"formula": "NaScO2", "space_group": "R-3m", "lattice_lengths_A": [3.155, 3.155, 16.061], "face": "(0001)", "cells_in_the_ending": 2, "outer_planes_before_relaxing": "Na, O₂ at 1.6 Å, Sc₂ at 2.7 Å", "on_the_relaxed_bare_face": "each element's outermost atom lies at a depth of 0.0 Å for Na, 1.3 Å for O and 2.4 Å for Sc", "note": "The lattice lengths are the unstrained crystal's, and the bare levels the strained film's.", "hse06_gap_eV": 5.79, "r2scan_rvv10_gap_without_spin_orbit_coupling_eV": 4.54, "spin_orbit_coupling_included": false, "bare_ionisation_energy_eV": 2.22, "bare_electron_affinity_eV": -3.57}, "fit": "6 cells of NaScO₂(0001) on 2 of K₂S(111), with [1-100] along [10-1], in 47.0 Å² and 126 atoms; the film is strained by −4.7% and −4.7% in the plane and +2.0% along its normal", "values": {"valence_offset_eV": -0.38, "conduction_offset_eV": 2.05, "work_of_separation_J_per_m2": 0.99, "shortest_distance_across_A": 2.55, "interface_dipole_eV": -1.99, "alignment": "straddling (type I), with the lower conduction edge in K₂S and the higher valence edge in K₂S"}, "standard_errors": {}, "definitions": {"valence_offset_eV": "The film's valence edge less the substrate's.", "conduction_offset_eV": "The film's conduction edge less the substrate's.", "work_of_separation_J_per_m2": "The energy to part the interface into two relaxed slabs, with the film still strained.", "shortest_distance_across_A": "The shortest distance between an atom of the substrate and one of the film.", "interface_dipole_eV": "How far joining raises the film's levels against the substrate's, from where a common vacuum level puts them."}, "search": ["the learned potential PET-MAD, with D3's dispersion, relaxed 32 placings, and has a work of separation of 1.06 J/m² for this one", "K₂S ends, before relaxing and in one cell of its face, in K, S at 1.1 Å, K at 2.1 Å", "NaScO₂(0001) is made neutral by a partly filled outer plane, and ends, before relaxing and in 2 cells of its face, in Na, O₂ at 1.6 Å, Sc₂ at 2.7 Å"], "other_endings": [], "bonding": "shortest distance across 2.55 Å (O–K, the film's atom first); contacts within 1.17 times their covalent radii and 0.7 Å of both atoms' shortest: O–K 10.6 per nm² at 2.55–2.82 Å, Na–K 12.8 per nm² at 2.64–3.22 Å, Na–S 6.4 per nm² at 2.69–2.76 Å", "structure": {"cell_A": [[5.208, 0.0, 0.0], [0.0, 9.021, 0.0], [0.0, 0.0, 56.0]], "symbols": "K S K K S K K S K K S K K S K K S K K S K K S K K S K K S K Na O O Sc Sc O O Na Na O O Sc Sc O O Na Na O O Sc Sc O O Na Na O O Sc Sc O O Na Na O O Sc Sc O O Na Na O O Sc Sc O O Na Na O O Sc Sc O O Na Na O O Sc Sc O O Na Na O O Sc Sc O O Na Na O O Sc Sc O O Na Na O O Sc Sc O O Na Na O O Sc Sc O O Na", "substrate_atoms": 30, "positions_from_the_learned_potential_A": [[2.61, 1.51, 7.06], [0.01, 3.01, 8.11], [2.61, 4.52, 9.2], [5.2, 3.01, 11.32], [2.6, 4.51, 12.36], [2.6, 1.5, 13.42], [2.6, 4.51, 15.55], [2.6, 1.5, 16.61], [0.0, 3.01, 17.67], [2.6, 1.5, 19.8], [0.0, 3.01, 20.86], [2.57, 4.51, 21.88], [5.11, 3.05, 23.96], [0.22, 0.05, 25.23], [3.32, 1.87, 26.68], [0.0, 6.02, 7.06], [2.61, 7.52, 8.11], [0.01, 0.01, 9.2], [2.6, 7.52, 11.32], [0.0, 9.02, 12.36], [0.0, 6.01, 13.42], [0.0, 9.02, 15.55], [0.0, 6.01, 16.61], [2.6, 7.52, 17.67], [0.0, 6.01, 19.8], [2.6, 7.52, 20.86], [0.04, 0.01, 21.96], [2.65, 7.53, 24.01], [2.36, 4.46, 25.02], [3.83, 6.24, 26.93], [1.98, 3.09, 48.94], [3.63, 3.09, 47.51], [1.09, 1.59, 47.59], [0.17, 3.09, 46.49], [2.8, 1.59, 46.37], [1.9, 3.09, 45.25], [4.55, 1.59, 45.28], [1.05, 1.59, 43.72], [3.67, 3.09, 43.71], [2.79, 1.59, 42.13], [0.19, 3.09, 42.13], [4.53, 1.59, 40.97], [1.93, 3.09, 40.97], [1.06, 1.59, 39.81], [3.66, 3.09, 39.81], [0.19, 3.09, 38.24], [2.79, 1.59, 38.24], [1.92, 3.09, 36.67], [4.53, 1.59, 36.67], [3.66, 3.09, 35.51], [1.06, 1.59, 35.51], [0.19, 3.09, 34.35], [2.79, 1.59, 34.35], [4.52, 1.59, 32.79], [1.93, 3.1, 32.78], [1.06, 1.59, 31.25], [3.65, 3.11, 31.2], [2.79, 1.58, 30.08], [0.18, 3.09, 30.08], [4.52, 1.58, 29.0], [1.9, 3.04, 28.89], [0.84, 1.45, 27.5], [1.98, 6.1, 48.94], [3.63, 6.1, 47.51], [1.09, 4.6, 47.59], [0.17, 6.1, 46.49], [2.8, 4.59, 46.37], [1.9, 6.1, 45.25], [4.55, 4.59, 45.28], [1.05, 4.59, 43.72], [3.67, 6.1, 43.71], [2.79, 4.59, 42.13], [0.19, 6.1, 42.13], [4.53, 4.59, 40.97], [1.93, 6.1, 40.97], [1.06, 4.59, 39.81], [3.66, 6.1, 39.81], [0.19, 6.1, 38.24], [2.79, 4.59, 38.24], [1.92, 6.1, 36.67], [4.53, 4.59, 36.67], [3.66, 6.1, 35.51], [1.06, 4.59, 35.51], [0.19, 6.1, 34.35], [2.79, 4.59, 34.35], [4.53, 4.59, 32.77], [1.94, 6.09, 32.77], [1.09, 4.59, 31.19], [3.66, 6.08, 31.18], [2.81, 4.58, 29.99], [0.2, 6.09, 30.08], [4.57, 4.6, 28.9], [1.92, 6.11, 28.84], [1.13, 4.51, 27.42], [1.98, 0.08, 48.94], [3.63, 0.08, 47.51], [1.09, 7.6, 47.59], [0.17, 0.08, 46.49], [2.8, 7.6, 46.37], [1.9, 0.08, 45.25], [4.55, 7.6, 45.28], [1.05, 7.6, 43.72], [3.67, 0.08, 43.71], [2.79, 7.6, 42.13], [0.19, 0.08, 42.13], [4.53, 7.6, 40.97], [1.93, 0.08, 40.97], [1.06, 7.6, 39.81], [3.66, 0.08, 39.81], [0.19, 0.08, 38.24], [2.79, 7.6, 38.24], [1.92, 0.08, 36.67], [4.53, 7.6, 36.67], [3.66, 0.08, 35.51], [1.06, 7.6, 35.51], [0.19, 0.08, 34.35], [2.79, 7.6, 34.35], [4.52, 7.59, 32.79], [1.93, 0.08, 32.79], [1.08, 7.58, 31.23], [3.65, 0.07, 31.24], [2.81, 7.6, 30.03], [0.18, 0.08, 30.13], [4.56, 7.6, 28.97], [1.9, 0.1, 28.94], [1.03, 7.73, 27.46]], "relaxed_positions_A": [[2.61, 1.51, 7.06], [0.01, 3.01, 8.11], [2.61, 4.52, 9.2], [5.2, 3.01, 11.32], [2.6, 4.51, 12.36], [2.6, 1.5, 13.42], [2.6, 4.51, 15.55], [2.6, 1.5, 16.61], [0.0, 3.01, 17.67], [2.6, 1.5, 19.8], [0.0, 3.01, 20.86], [2.56, 4.51, 21.9], [5.07, 3.04, 23.98], [0.19, 0.04, 25.22], [3.32, 1.9, 26.73], [0.0, 6.02, 7.06], [2.61, 7.52, 8.11], [0.01, 0.01, 9.2], [2.6, 7.52, 11.32], [0.0, 9.02, 12.36], [0.0, 6.01, 13.42], [0.0, 9.02, 15.55], [0.0, 6.01, 16.61], [2.6, 7.52, 17.67], [0.0, 6.01, 19.8], [2.6, 7.52, 20.86], [0.03, 0.01, 21.97], [2.67, 7.54, 24.04], [2.34, 4.45, 25.02], [3.82, 6.22, 26.96], [1.99, 3.08, 48.99], [3.64, 3.09, 47.57], [1.1, 1.58, 47.64], [0.18, 3.09, 46.54], [2.81, 1.58, 46.42], [1.91, 3.08, 45.31], [4.56, 1.58, 45.33], [1.06, 1.58, 43.77], [3.68, 3.08, 43.77], [2.8, 1.58, 42.18], [0.2, 3.08, 42.18], [4.54, 1.58, 41.02], [1.93, 3.08, 41.02], [1.07, 1.58, 39.87], [3.67, 3.08, 39.87], [0.2, 3.08, 38.29], [2.8, 1.58, 38.29], [1.93, 3.08, 36.72], [4.54, 1.58, 36.72], [3.67, 3.08, 35.56], [1.07, 1.58, 35.56], [0.2, 3.08, 34.41], [2.8, 1.58, 34.41], [4.53, 1.59, 32.83], [1.94, 3.1, 32.81], [1.06, 1.59, 31.26], [3.66, 3.11, 31.21], [2.8, 1.58, 30.09], [0.19, 3.09, 30.09], [4.53, 1.58, 29.01], [1.91, 3.03, 28.88], [0.84, 1.45, 27.5], [1.99, 6.09, 48.99], [3.64, 6.09, 47.57], [1.1, 4.59, 47.64], [0.18, 6.09, 46.54], [2.81, 4.59, 46.42], [1.91, 6.09, 45.31], [4.56, 4.59, 45.33], [1.06, 4.59, 43.77], [3.68, 6.09, 43.77], [2.8, 4.59, 42.18], [0.2, 6.09, 42.18], [4.54, 4.59, 41.02], [1.93, 6.09, 41.02], [1.07, 4.59, 39.87], [3.67, 6.09, 39.87], [0.2, 6.09, 38.29], [2.8, 4.59, 38.29], [1.93, 6.09, 36.72], [4.54, 4.59, 36.72], [3.67, 6.09, 35.56], [1.07, 4.59, 35.56], [0.2, 6.09, 34.41], [2.8, 4.59, 34.41], [4.54, 4.59, 32.81], [1.95, 6.08, 32.8], [1.1, 4.59, 31.2], [3.66, 6.07, 31.18], [2.82, 4.58, 29.99], [0.21, 6.09, 30.09], [4.58, 4.59, 28.9], [1.93, 6.11, 28.85], [1.14, 4.51, 27.42], [1.99, 0.08, 48.99], [3.64, 0.08, 47.57], [1.1, 7.6, 47.64], [0.18, 0.08, 46.54], [2.81, 7.6, 46.42], [1.91, 0.08, 45.31], [4.56, 7.59, 45.33], [1.06, 7.59, 43.77], [3.68, 0.08, 43.77], [2.8, 7.59, 42.18], [0.2, 0.08, 42.18], [4.54, 7.59, 41.02], [1.93, 0.08, 41.02], [1.07, 7.59, 39.87], [3.67, 0.08, 39.87], [0.2, 0.08, 38.29], [2.8, 7.59, 38.29], [1.93, 0.08, 36.72], [4.54, 7.59, 36.72], [3.67, 0.08, 35.56], [1.07, 7.59, 35.56], [0.2, 0.08, 34.41], [2.8, 7.59, 34.41], [4.53, 7.58, 32.82], [1.93, 0.07, 32.83], [1.09, 7.58, 31.24], [3.65, 0.07, 31.25], [2.82, 7.6, 30.04], [0.19, 0.07, 30.14], [4.57, 7.6, 28.97], [1.91, 0.1, 28.94], [1.04, 7.73, 27.45]], "largest_force_eV_per_A": 0.023}, "notes_on_the_results": {"warnings": ["In the slab of NaScO₂, the elements' potentials have shifted from the bulk's by amounts that differ by 0.61 eV, and their mean places its edges.", "Alone, the slab of NaScO₂ has states deep in its gap, as a face that isn't fully reconstructed does. Its bare levels, the dipole and the work may therefore be far from a real surface's, and so may the line-up where the crystals hardly bond.", "The joined cell has rearranged, moving an atom of K in K₂S by 1.6 Å, and another search could end elsewhere."]}, "run_times": ["structure search with the learned potential PET-MAD and D3 (126 atoms): 193 s on 16 vCPUs (Intel Xeon).", "r²SCAN+rVV10 potentials and edges of a bulk crystal in our DFT code, 2 runs (3 to 4 atoms): 4 to 11 s each on 16 vCPUs (AMD EPYC).", "HSE06 band edges of a bulk crystal in our DFT code, 2 runs (3 to 4 atoms): 6 to 8 s each on 16 vCPUs (AMD EPYC).", "r²SCAN+rVV10 relaxation of a slab in our DFT code, 3 runs (30 to 126 atoms): 17 to 403 s each on 16 vCPUs (AMD EPYC, Intel Xeon).", "r²SCAN+rVV10 single point of a slab in our DFT code, 3 runs (30 to 126 atoms): 29 to 152 s each on 16 vCPUs (AMD EPYC, Intel Xeon)."]}